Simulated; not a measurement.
{"property": "nucleation of a metal on a surface: a small cluster, flat against heaped", "metal": "Sn", "atoms": 2, "substrate": "bare tetragonal W₂N(001), of the β-Mo₂N type", "series": ["Sn clusters on bare tetragonal W₂N(001), of the β-Mo₂N type, by the number of atoms", "Clusters of 2 atoms on bare tetragonal W₂N(001), of the β-Mo₂N type, by the metal", "Clusters of 2 Sn atoms, by the substrate"], "slab": "The slab was cut from the bulk crystal, with 4 atomic layers. The lowest 2 are held at the bulk's places. Its cell has 96 atoms. This ordered crystal is a model of the cubic phase, whose N atoms are disordered. So a structure in which the slab's atoms have moved far can count some of that gain as binding.", "method": "Plane-wave PAW DFT, with a dipole correction, a 3×3 k-mesh and 0.15 eV of Gaussian smearing, from which the energies are extrapolated to none. PBEsol (cutoff 510 eV) chose the structures. r²SCAN+rVV10 (510 eV) and RPBE (510 eV) relaxed those again wherever they give a value, with no wider search. All are on r²SCAN+rVV10's lattice. In the DFT code each final energy had a search for lower electronic states with collinear spins, which doesn't try every magnetic order. There is no spin–orbit, zero-point or thermal term, and no vibrations were calculated. The free atom is in each method's lowest state, which needn't be the real atom's.", "search": "The learned potentials PET-MAD-S v1.6.0 and PET-OMat-S v1.0.0 (with D3) and a third one relaxed 350 random, grown and altered starts, and any that split or came within 4.3 Å of its periodic image was dropped. PBEsol at 450 eV on a 2×2 k-mesh shifted off Γ began to relax 6 of their low structures, and went on with 3, of which 2 had the full settings. A potential also chose some of the relaxations' steps, but every structure here ends on DFT's own forces (at most 0.06 eV/Å, or 0.08 in the other relaxed methods).", "definitions": "A cluster is heaped if an atom sits on top of others, or stands over 1.2 Å above one and clearly further from the slab, so an upright one counts. Any other is called flat, and can be tilted, puckered or even three-dimensional. Either may be a saddle. One under which a bond of the slab has parted counts apart, as reacted. Reactions, alloying and defects weren't searched for. But for their difference, the energies are of the lower of flat and heaped, and a positive binding is a gain.", "known_errors": "This method missed our own marks against measurements. In r²SCAN+rVV10, dimers' binding on metals had a median error of 47% (0.09 eV; always guessing the measured median gives 34%), too strong in 6 of 14, with the right sign in 10 of 11 changes over 0.1 eV. Lone atoms' binding, nearly all on metals, had a median error of 26% (0.53 eV; always guessing the measured median gives 15%), too strong in 21 of 26, with the right sign in 48 of 62 changes over 0.1 eV. Whether the flat cluster of six is the lower gave the observed wetting in 50 of 59 pairs, and wrongly said 'wets' in 9 and 'does not wet' in 0, while guessing that metals alone are wetted gets 50. No nitride, silica or passivated face was among these. A search of twice the effort from another seed, on 25 random pairs of this sort, ended over 0.1 eV lower for 8 of 129 structures and as much higher for 1 (by at most 1.2 eV, or 11% of that one's binding against free atoms). It found 6 forms that the first hadn't, and missed 3. With a denser mesh (and a metal one layer thicker) or a wider sheet, the binding per atom of 12 clusters of four against free atoms moved by at most 0.09 eV (2%). Heaped less flat moved by at most 0.11 eV (10% of its mean size), but for one case whose new search missed the lowest heap, by 2.0 eV.", "doubts": ["Some of these results are doubtful; see the notes after them."], "energies_eV": {"binding per atom, against lone adatoms": {"PBEsol": -0.51, "r²SCAN+rVV10": -0.53, "RPBE": -0.45}, "binding of the last atom, against a lone adatom": {"PBEsol": -1.03, "r²SCAN+rVV10": -1.07, "RPBE": -0.9}, "binding per atom, against free atoms": {"PBEsol": 4.46, "r²SCAN+rVV10": 4.41, "RPBE": 3.47}}, "agreement_on_the_sign": {"binding per atom, against lone adatoms": "all 3 methods agree"}, "forms_not_found": {"heaped": "Of the heaped structures that PBEsol followed, 1 fell apart."}, "structures_in_PBEsol": {"surface_cell_ang": [[12.1, 0.0], [0.0, 12.1]], "flat": {"shape": "a line", "raised_atoms": 0, "distances_between_neighbours_ang": [3.11], "each_atom's_nearest_in_the_slab_ang": ["N 2.32", "W 2.86, W 2.87, W 2.93, W 2.97"], "heights_over_the_clean_slab's_highest_atom_but_H_ang": [1.95, 1.72], "largest_move_of_a_slab_atom_but_H_ang": 0.36, "bader_charge_e": 0.09, "atoms'_Hirshfeld_moments_muB": [0.0, 0.0], "moment_of_the_cell_muB": 0.0, "work_function_eV": 4.11, "binding_within_the_cluster_lifted_off_and_frozen_eV": 2.53, "binding_of_that_frozen_cluster_to_the_slab_eV": 6.39, "distance_to_its_periodic_image_ang": 9.0, "atoms_from_its_middle_ang": ["Sn 1.55 -0.01 0.11", "Sn -1.55 0.01 -0.11"], "nearest_slab_atoms_ang": ["N 1.43 -0.02 -2.20", "W -3.04 1.48 -2.06", "W -0.19 -1.63 -2.04", "W -0.09 1.47 -2.19", "W -3.10 -1.49 -2.15", "W 3.02 1.59 -2.05", "W 2.91 -1.53 -2.19"]}}, "lone_adatom": {"binding_against_the_free_atom_eV": {"PBEsol": 4.97, "r²SCAN+rVV10": 4.95, "RPBE": 3.92}, "in_PBEsol": {"each_atom's_nearest_in_the_slab_ang": ["W 2.82, W 2.82, W 2.88, W 2.88"], "heights_over_the_clean_slab's_highest_atom_but_H_ang": [1.64], "largest_move_of_a_slab_atom_but_H_ang": 0.08, "bader_charge_e": -0.13, "atoms'_Hirshfeld_moments_muB": [0.0], "moment_of_the_cell_muB": 0.0, "work_function_eV": 4.19}}, "free_atom's_unpaired_electrons": {"PBEsol": 2.0, "r²SCAN+rVV10": 2.0, "RPBE": 2.0}, "clean_slab_in_PBEsol": {"work_function_eV": 4.0}, "notes_on_the_results": {"doubts": ["The program questioned the state or energy of the free atom in PBEsol (fractionally_occupied_shell).", "The clean slab is magnetic in r²SCAN+rVV10, which may be an artefact, and the energies there include whatever of that magnetism the metal quenches."]}, "run_times": ["relaxations with a learned potential, and not DFT, 4 runs (97 to 98 atoms): 1 to 11 s each on one shared H100.", "search for a cluster's structures on the learned potential PET-MAD-S v1.6.0, 2 runs (97 to 98 atoms): 320 to 370 s each on 8 vCPUs (AMD EPYC, Intel Xeon).", "search for a cluster's structures on the learned potential PET-OMat-S v1.0.0, 2 runs (97 to 98 atoms): 162 to 255 s each on 8 vCPUs (AMD EPYC, Intel Xeon).", "PBEsol points of a first look at a cluster, in the DFT code, 3 runs (97 to 98 atoms): 82 to 172 s each on 8 vCPUs (AMD EPYC, AMD EPYC 9755, Intel Xeon).", "PBEsol points of a first look at a cluster (first steps chosen on PET-MAD-S v1.6.0, corrected to them), in the DFT code, 2 runs (97 to 98 atoms): 154 to 177 s each on 8 vCPUs (AMD EPYC, AMD EPYC 9755).", "PBEsol points of a first look at a cluster (first steps chosen on PET-OMat-S v1.0.0, corrected to them), in the DFT code, 5 runs (97 to 98 atoms): 106 to 283 s each on 8 vCPUs (AMD EPYC 9755, Intel Xeon).", "PBEsol points that relax a cluster (first steps chosen on PET-OMat-S v1.0.0, corrected to them), in the DFT code, 3 runs (98 atoms): 164 to 774 s each on 8 vCPUs (AMD EPYC, Intel Xeon).", "PBEsol points that relax a cluster, with the search for lower states (first steps chosen on PET-OMat-S v1.0.0, corrected to them), in the DFT code, 3 runs (97 to 98 atoms): 300 to 1,212 s each on 32 vCPUs (AMD EPYC, AMD EPYC 9755).", "r²SCAN+rVV10 points that relax a cluster, with the search for lower states (first steps chosen on PET-OMat-S v1.0.0, corrected to them), in the DFT code, 2 runs (97 to 98 atoms): 1,323 to 2,042 s each on 32 vCPUs (AMD EPYC, Intel Xeon).", "RPBE points that relax a cluster, with the search for lower states (first steps chosen on PET-OMat-S v1.0.0, corrected to them), in the DFT code, 2 runs (97 to 98 atoms): 526 to 836 s each on 32 vCPUs (AMD EPYC, AMD EPYC 9755).", "PBEsol single points of a cluster lifted off its slab, with the search for lower states, in the DFT code (2 atoms): 24 s on 8 vCPUs (Intel Xeon).", "r²SCAN+rVV10 relaxation of a clean slab (96 atoms): 3,989 s on 16 vCPUs (AMD EPYC).", "PBEsol relaxation of a clean slab, 2 runs (96 atoms): 215 to 788 s each on 16 vCPUs (AMD EPYC).", "test of whether clusters break a slab's bonds, on the learned potential PET-MAD-S v1.6.0 (100 atoms): 135 s on 4 vCPUs (AMD EPYC).", "test of whether clusters break a slab's bonds, on the learned potential PET-OMat-S v1.0.0 (100 atoms): 108 s on 4 vCPUs (AMD EPYC).", "drawing of a cluster's random starts, 14 runs (97 to 102 atoms): 3 to 6 s each on 4 vCPUs (AMD EPYC).", "RPBE relaxation of a clean slab, 2 runs (96 atoms): 201 to 962 s each on 16 vCPUs (AMD EPYC).", "PBEsol single point of a clean slab, with the search for lower states, in the DFT code (96 atoms): 452 s on 16 vCPUs (AMD EPYC).", "PBEsol states of a free atom in the DFT code (1 atoms): 78 s on 8 vCPUs (AMD EPYC).", "single point of the clean slab, with no result as it ran out of memory: 1,421 s on 16 vCPUs (AMD EPYC).", "r²SCAN+rVV10 single point of a clean slab, with the search for lower states, in the DFT code (96 atoms): 1,662 s on 32 vCPUs (AMD EPYC).", "r²SCAN+rVV10 states of a free atom in the DFT code (1 atoms): 259 s on 8 vCPUs (AMD EPYC).", "RPBE single point of a clean slab, with the search for lower states, in the DFT code (96 atoms): 807 s on 16 vCPUs (AMD EPYC).", "RPBE states of a free atom in the DFT code (1 atoms): 86 s on 8 vCPUs (AMD EPYC)."]}